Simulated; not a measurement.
{"series": "A film of wurtzite Al₀.₆₇Sc₀.₃₃N (0001), 8 cation planes thick, at the polar bulk's lattice, between two like electrodes, polarised upwards, with one added N atom in the layer of cation plane 5", "what_changes": "both electrodes", "about": "These values are gathered from the members' own records, and the series may have further members that aren't given here. A pair of members is compared in the methods that have both. The methods disagree on it if two put it in opposite orders, each by more than any stated margin, and it's otherwise too close to tell if one is within that margin. Signs are counted likewise. A percentage is null where the mean size is within the margin. Agreement between methods doesn't show that they're right.", "quantities": [{"quantity": "the energy to make the defect, in eV, against half of N₂", "methods_and_checks": ["Each is a shorted, periodic stack at 0 K, relaxed in r²SCAN+rVV10 in VASP from one domain, with interfaces that the learned potential PET-MAD proposed. The other methods are single points on that structure. The electrodes are strained onto the film, by amounts and in cells that can differ between members. An alloy is one ordered arrangement. A stack with an electrode of pure Fe, Co or Ni has collinear spin, and any other has no spin, even if it's magnetic. A defect can trade electrons with the electrodes, and a charged one is then a sheet of charge, which can cost more than a dilute one would. These energies have no measured values to be checked against. Faces of nearly the same energy can have very different barriers, and the search can miss a lower one. Between HfO₂, Hf₀.₅Zr₀.₅O₂ and ZrO₂ on one electrode, beyond the usual shift between those films, 30% of the barriers differed by over 0.25 eV (14% of their mean), and the worst by 2.5 eV, which can reverse the change on switching. So such a difference may come from the face that was found, and not from the film or electrode."], "members": [{"member": "Pt(111)", "note": "There is one in 55 Å², and the atom is 9.6 Å above the bottom cation plane. Its cell has 55 Å², with an electrode strained by up to 2%.", "r²SCAN+rVV10": 3.17, "PBEsol": 2.94, "LDA": 2.51, "RPBE": 3.75}, {"member": "Ti-ended TiN(111)", "note": "There is one in 55 Å², and the atom is 9.6 Å above the bottom cation plane. Its cell has 55 Å², with an electrode strained by up to 6%.", "r²SCAN+rVV10": 2.42, "PBEsol": 2.32, "LDA": 1.83, "RPBE": 3.2}], "agreement": {"margin": 0.05, "all methods": {"on_each_member's_sign": {"agree": 2, "disagree": 0}, "on_each_pair's_order": {"agree": 1, "disagree": 0}}, "PBEsol against r²SCAN+rVV10": {"on_each_member's_sign": {"agree": 2, "disagree": 0}, "on_each_pair's_order": {"agree": 1, "disagree": 0}, "mean_difference": -0.165, "mean_absolute_difference_as_percent_of_the_mean_size": 5.9, "mean_absolute_difference_in_changes_between_members_as_percent_of_their_mean_size": 17.3}, "LDA against r²SCAN+rVV10": {"on_each_member's_sign": {"agree": 2, "disagree": 0}, "on_each_pair's_order": {"agree": 1, "disagree": 0}, "mean_difference": -0.625, "mean_absolute_difference_as_percent_of_the_mean_size": 22.4, "mean_absolute_difference_in_changes_between_members_as_percent_of_their_mean_size": 9.3}, "RPBE against r²SCAN+rVV10": {"on_each_member's_sign": {"agree": 2, "disagree": 0}, "on_each_pair's_order": {"agree": 1, "disagree": 0}, "mean_difference": 0.68, "mean_absolute_difference_as_percent_of_the_mean_size": 24.3, "mean_absolute_difference_in_changes_between_members_as_percent_of_their_mean_size": 26.7}}}]}